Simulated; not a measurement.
{"reaction": "CoCp(CO) + Si(OH)(OSiH3)3 → CoH(OSi(OSiH3)3)Cp(CO)", "site": "Si(OH)(OSiH3)3 stands for a lone silanol. The surface is silica.", "fragment": "CoCp(CO) is a fragment of the precursor CoCp(CO)2, and the cost of making it is left out.", "what": "Oxidative addition. It breaks H–O, and makes Co–H and Co–O.", "abbreviations": {"Cp": "cyclopentadienyl, C5H5"}, "about": "In area-selective deposition, unwanted growth often starts at a few sites or flaws of the surface that should stay bare. This is one first reaction at such a site, of a precursor, a fragment of one, an inhibitor, a co-reactant or a by-product. The second reactant is a small molecule that stands for one site of a surface, and its other groups only cap the bonds that would go on into the solid. It's free in the gas, so it lacks the solid's stiffness, crowding and neighbouring sites, and a cap that bends round and binds can set a value or a trend. Each molecule is taken as a monomer, though some dimerise, as many of Al's do. The entropies and rates are those of two free molecules, so they don't give a chance of sticking to a surface. The reaction was listed by rule, so the same pair may react faster in another way, and its molecules may never have been made. A complex may be held by a cap, and needn't be the lowest. Formulas show which atoms were joined at the start, and no multiple bonds.", "method": {"program": "PySCF 2.15.1, in Gaussian basis sets with density fitting. Elements beyond Kr have scalar-relativistic core potentials, and lighter ones no relativity.", "search": "The learned potential OrbMol-v2 searched each molecule's shapes, conformers and spins. It sought the path from random guesses with the bonds half made, and by drawing the free molecules together, and followed each saddle down on both sides. Isomers of one complex are taken to interconvert freely.", "structures": "The lowest few forms of each molecule and the lowest path's saddles were relaxed in ωB97X-D3(BJ), in def2-TZVP with def2-SVP on C and H. So were that path's intermediates, and the reactants' complex and the deepest one where the potential binds them by over 34 kJ/mol, in one whole spin. That functional also gave the harmonic vibrations (by finite differences), the dipoles, the Mayer bond orders and the Hirshfeld charges, whose free atoms are spherical, spin-restricted Hartree–Fock ones.", "energies": "Single points on those structures in def2-TZVPD, with no counterpoise correction. ωB97M-V is the main method, and each molecule has the spin that is lowest in it. Open shells are unrestricted, and so is a singlet saddle, pair's complex or molecule with a partly filled d shell, where ωB97X-D3(BJ) finds that lower. Those states were tested for stability only in that functional, from which the others start. The d⁰ molecules of Cr, Ru and Os were tested too, unless a doubt says otherwise, but are taken as open shells only where all four functionals prefer that by 8 kJ/mol or more, since exact exchange favours it. Other singlet molecules are restricted and untested. r²SCAN has no exact exchange, and usually puts barriers too low. Spin–orbit coupling is left out, but for the levels of free O, OH and halogen atoms, which are from separate first-order PBE0 runs in our DFT code.", "thermal_terms": "Ideal gases at 1 bar, of rigid rotors with unscaled harmonic vibrations, each in one conformer. The entropy of modes under about 100 cm⁻¹ is damped by Grimme's formula. All the methods share these terms.", "rates": "Transition-state theory from the free reactants over each saddle, with Eckart's tunnelling. That is in series with their meeting, as hard spheres 5 Å across, and with the products' parting, by detailed balance with such a meeting (or for a single product, with its falling apart at kT/h). They're forward rates, in the limit of high pressure, with any complex in a steady state. An error of 10 kJ/mol changes one eightfold at 300 °C. The shared entropies' error can be tenfold too, and isn't in the spread."}, "known_errors": ["Against measurements on small molecules, ωB97M-V missed three of our five marks. Its reaction enthalpies are off by 7 kJ/mol on average (8%) in 27 cases with no transition metal, which passed, and by 20 (24%) in 14 with one, which missed. Its 16 rates of abstraction are off threefold on average, which passed. Its 12 other rates are off twentyfold, and their changes between like cases by 106%, which missed. The worst are its only two of transition metals: Ti(NMe2)4 with NH3 is ten million times too slow, for no known reason, and Fe(CO)4 with H2, which changes spin, 20,000 times too fast. Its 20 activation energies are off by 7 kJ/mol (42%), which missed. In that order CCSD(T), which lacks that Ti case, is off by 6%, 16%, elevenfold, eightfold and 21%. Four more cases have no calculated rate. Nearly all the rates are of silanes and germanes, and none is of Mo, W, Ru, Rh or Ir, nor of an exchange between centres, a silylation, an addition to an oxo or a transfer of O.", "In 47 random cases with a rate, most of them small, a separate search from other random starts gave one over ten times higher in 1 (2%), by 300,000 times, and over ten times lower in 2.", "DFT refines only the potential's lowest saddle for a stage, unless that fails. ", "No site's model was checked against a measurement on a surface. So a small difference between two sites may be chance."], "molecules": {"CoCp(CO)": {"spin": "triplet", "charges_e": ["Co +0.15"], "dipole_D": 1.0, "symmetry_number": 1}, "Si(OH)(OSiH3)3": {"spin": "singlet", "reacting_bonds": ["H–O 0.96 Å, order 0.93"], "dipole_D": 0.85, "symmetry_number": 1}, "CoH(OSi(OSiH3)3)Cp(CO)": {"spin": "singlet", "reacting_bonds": ["Co–H 1.44 Å, order 0.82", "Co–O 1.88 Å, order 0.71"], "charges_e": ["Co +0.13"], "dipole_D": 5.77, "symmetry_number": 1}}, "the_parted_bond_in_the_product": "H–O 2.36 Å, order 0.00", "reaction_enthalpy_at_298_K_kJ_mol": {"ωB97M-V": 5.4, "PW6B95-D3(BJ)": 14.9, "PBE0-D3(BJ)": 22.0, "r²SCAN-D4": -32.8, "range": "54.8 kJ/mol, 292% of their mean size", "signs": "differ"}, "of_which_zero_point_kJ_mol": 4.8, "reaction_entropy_at_298_K_J_mol_K": -234.8, "ωB97M-V_reaction_free_energy_at_1_bar_kJ_mol": {"100 °C": 93.5, "200 °C": 117.5, "300 °C": 141.5, "400 °C": 165.4}, "paths": [{"whole_spin": "singlet", "tries": 336, "path": "The lowest found. A lower one may exist.", "stages": [{"saddle_between": "the reactants' complex and the product, by descents on the potential, whose saddle is like this one", "imaginary_mode_cm-1": "1247i", "enthalpy_over_the_free_reactants_at_298_K_kJ_mol": {"ωB97M-V": 81.7, "PW6B95-D3(BJ)": 84.0, "PBE0-D3(BJ)": 85.6, "r²SCAN-D4": 27.2, "range": "58.4 kJ/mol, 84% of their mean size", "signs": "agree"}, "of_which_zero_point_kJ_mol": -1.3, "entropy_at_298_K_J_mol_K": -233.6, "parting": ["H–O 1.37 Å, order 0.27"], "forming": ["Co–H 1.48 Å, order 0.61", "Co–O 1.94 Å, order 0.52"], "charge_on_the_first_reactants_atoms_e": 0.22, "structure_Å": "Co 0.00 0.00 0.00; C 0.27 -0.84 1.85; H -0.51 -1.32 2.43; C 1.15 -1.49 0.93; H 1.13 -2.54 0.66; C 1.98 -0.49 0.38; H 2.71 -0.63 -0.42; C 1.69 0.77 1.03; H 2.16 1.72 0.79; C 0.65 0.55 1.94; H 0.18 1.30 2.57; C -1.76 0.11 0.08; O -2.89 0.11 0.20; O 0.30 0.53 -1.84; H -0.23 -0.62 -1.32; Si -0.36 1.96 -2.24; O 0.25 2.37 -3.69; Si 1.55 1.82 -4.53; H 2.77 1.82 -3.67; H 1.76 2.73 -5.68; H 1.31 0.44 -5.03; O 0.00 3.12 -1.16; Si -0.62 3.78 0.20; H -1.81 3.04 0.66; H -0.99 5.19 -0.07; H 0.42 3.75 1.26; O -1.98 1.89 -2.34; Si -3.08 1.03 -3.21; H -2.97 1.35 -4.65; H -2.85 -0.43 -3.02; H -4.43 1.38 -2.72"}]}, {"whole_spin": "triplet", "tries": 336, "path": "The lowest found. A lower one may exist.", "stages": [{"saddle_between": "the reactants' complex and the product, by descents on the potential, whose saddle is like this one", "imaginary_mode_cm-1": "979i", "enthalpy_over_the_free_reactants_at_298_K_kJ_mol": {"ωB97M-V": 107.7, "PW6B95-D3(BJ)": 107.7, "PBE0-D3(BJ)": 108.0, "r²SCAN-D4": 82.2, "range": "25.8 kJ/mol, 25% of their mean size", "signs": "agree"}, "of_which_zero_point_kJ_mol": -9.3, "entropy_at_298_K_J_mol_K": -201.6, "parting": ["H–O 1.56 Å, order 0.13"], "forming": ["Co–H 1.47 Å, order 0.66", "Co–O 1.96 Å, order 0.56"], "charge_on_the_first_reactants_atoms_e": 0.28, "spin_on_them": 2.02, "structure_Å": "Co 0.00 0.00 0.00; C 0.76 1.16 1.71; H 0.89 2.24 1.72; C -0.41 0.46 2.15; H -1.34 0.91 2.49; C -0.17 -0.92 2.01; H -0.88 -1.72 2.23; C 1.17 -1.09 1.52; H 1.66 -2.05 1.33; C 1.75 0.19 1.38; H 2.76 0.41 1.03; C 1.03 -0.01 -1.59; O 1.69 0.08 -2.50; O -1.78 0.31 -0.78; H -0.51 1.20 -0.68; Si -3.12 0.68 0.03; O -3.04 2.16 0.71; Si -2.18 3.54 0.56; H -1.37 3.75 1.79; H -1.26 3.47 -0.61; H -3.11 4.68 0.38; O -4.37 0.63 -1.03; Si -4.38 0.41 -2.66; H -5.79 0.52 -3.11; H -3.85 -0.92 -3.02; H -3.57 1.46 -3.34; O -3.46 -0.36 1.23; Si -4.16 -1.84 1.26; H -4.08 -2.48 -0.07; H -5.59 -1.73 1.68; H -3.44 -2.68 2.25"}], "lowest_complexes_found": [{"what": "the reactants' complex", "enthalpy_over_the_free_reactants_at_298_K_kJ_mol": {"ωB97M-V": -46.4, "PW6B95-D3(BJ)": -48.7, "PBE0-D3(BJ)": -42.2, "r²SCAN-D4": -44.0, "range": "6.5 kJ/mol, 14% of their mean size", "signs": "agree"}, "entropy_at_298_K_J_mol_K": -203.6, "parting": ["H–O 0.96 Å, order 0.92"], "forming": ["Co–H 2.82 Å, order 0.00", "Co–O 2.38 Å, order 0.12"], "other_bonds_between_the_two": ["Co–Si 2.95 Å, order 0.17", "Co–H 1.90 Å, order 0.17"], "charge_on_the_first_reactants_atoms_e": -0.13, "spin_on_them": 1.91}]}], "rates": {"whole_spin": "singlet", "°C": [100, 200, 300, 400], "log10_rate_constant_cm3_per_molecule_and_s": {"ωB97M-V": [-29.6, -27.3, -25.7, -24.5], "PW6B95-D3(BJ)": [-29.9, -27.5, -25.9, -24.7], "PBE0-D3(BJ)": [-30.2, -27.7, -26.0, -24.8], "r²SCAN-D4": [-22.0, -21.2, -20.7, -20.3], "range": [8.2, 6.5, 5.3, 4.5]}, "ωB97M-V_log10_chance_per_collision": [-20.0, -17.7, -16.1, -15.0], "ωB97M-V_limited_at_300_°C_by": "a saddle", "ωB97M-V_tunnelling_factor_at_the_highest_saddle": [3.2, 2.0, 1.6, 1.4]}, "doubts": ["Some of these results are doubtful; see the notes after them."], "notes_on_the_results": {"doubts": ["The rate is the singlet path's, which the reactants in their lowest spins can reach only by a change of spin. That crossing wasn't calculated, and can make it far slower."]}, "run_times": ["search over shapes, conformers and spins, with the learned potential OrbMol-v2, 2 runs (13 to 18 atoms): 54 to 70 s each on 4 vCPUs (AMD EPYC).", "ωB97X-D3(BJ) relaxations and vibrations, and single points in four functionals, in PySCF (13 atoms): 1,400 s on 8 vCPUs (AMD EPYC).", "ωB97X-D3(BJ) relaxations and vibrations, and single points in four functionals, in PySCF (18 atoms): 841 s on 16 vCPUs (AMD EPYC).", "search over shapes, conformers and spins, with the learned potential OrbMol-v2 (31 atoms): 713 s on 16 vCPUs (AMD EPYC).", "ωB97X-D3(BJ) relaxations and vibrations, and single points in four functionals, in PySCF (31 atoms): 12,250 s on 32 vCPUs (AMD EPYC).", "search for a reaction's path, with the learned potential OrbMol-v2, 6 runs (31 atoms): 1,046 to 1,773 s each on 16 vCPUs (AMD EPYC).", "ωB97X-D3(BJ) saddle search and vibrations, and single points in four functionals, in PySCF, 2 runs (31 atoms): 5,231 to 12,636 s each on 32 vCPUs (AMD EPYC, Intel Xeon).", "ωB97X-D3(BJ) relaxation of a complex, its vibrations, and single points in four functionals, in PySCF (31 atoms): 19,207 s on 32 vCPUs (Intel Xeon)."]}